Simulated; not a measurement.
{"formula": "Na3Al(SO4)3", "space_group": "R-3", "property": "Bader charges", "method": {"name": "r²SCAN, with Bader's analysis of the density", "program": "our DFT code", "known_error": "In our tests on over 100 crystals, our DFT code's and VASP's mean charges of an element differed by 0.01 e in the median, and by about 0.3 e at most, in perchlorates, where our DFT code's match a calculation with all the electrons."}, "notes": ["Sites are numbered by element in the order of the structure's list, and are given only where an element's atoms differ by 0.05 e or more.", "A Bader charge is not an oxidation state: in a salt it's usually smaller, and in an alloy it also counts how the atoms share the space.", "Our own script averages the atoms' charges, and gives any maximum of the density on a bond between two like atoms of a non-metal or metalloid to those atoms.", "The remaining notes are on the crystal's structure and ground state.", "The gap in r²SCAN is typically 20 to 30% too narrow, by our tests."], "values": {"mean_charges_e": {"Na": 0.91, "Al": 2.63, "S": 4.11, "O": -1.47}, "charges_of_unlike_sites_e": {"O1": -1.51, "O2": -1.45, "O3": -1.5, "O4": -1.43}, "mean_basin_volumes_Å3": {"Na": 9.0, "Al": 3.2, "S": 3.4, "O": 15.6}}, "structure": {"cell": {"a": 13.262, "c": 8.943}, "sites": [["Na", "18f", 0.0263, 0.44, 0.3234], ["Al", "3a", 0, 0, 0], ["Al", "3b", 0, 0, 0.5], ["S", "18f", 0.0231, 0.1816, 0.2418], ["O", "18f", 0.0151, 0.8886, 0.616], ["O", "18f", 0.0317, 0.746, 0.7572], ["O", "18f", 0.0321, 0.9012, 0.8854], ["O", "18f", 0.0876, 0.5697, 0.8942]], "relaxed_in": "r²SCAN", "starting_structure": "a guess, made by putting other elements into another crystal's structure, and relaxing or resizing it with learned potentials"}, "ground_state": {"method": "r²SCAN", "program": "our DFT code", "energy_above_hull_meV_per_atom": 0, "magnetic_order": "none"}, "run_times": {"this_property": ["Our DFT code, r²SCAN single point with Bader charges (38 atoms, 5×5×5 k-mesh): 29 s on 16 vCPUs (Intel Xeon)."]}}